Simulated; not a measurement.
{"material": "I4₁/amd Sn(100) on Fm-3m CaF₂(111)", "family": "metals on semiconductors and insulators", "design": {"substrate": "CaF2", "film": "Sn", "fit": 1}, "method": "One abrupt interface between two stoichiometric slabs in vacuum, at 0 K, with the film strained to the substrate. Indices are on the axes of each space group's standard setting. Each crystal was relaxed beforehand in r²SCAN+rVV10 in VASP. The learned potential PET-MAD ranked its faces and endings, and with D3 chose the arrangement, and but for magnetic metals and some other magnets set the film's thinning and inner displacements and each slab's far face, which DFT holds as they are. r²SCAN+rVV10 in our DFT code (PAW, 480 eV, dipole correction) relaxed up to 6 Å on each side of the interface, and the same atoms of each slab alone, for up to three pairs of endings. The values are those of the pair with the highest work of separation less the cost of its two cuts, which is the potential's less what the bare slabs gain in DFT. Band edges are those of the unstrained bulk crystals in HSE06, plus any spin–orbit shift from r²SCAN in VASP, lined up by the atoms' potentials in each slab's middle, and followed to the interface along any field there.", "check_against_measurements": {"summary": "The barriers were compared with published measurements on 249 pairs, whatever face was measured and with a pair's two barriers related by its measured gap, and were 0.45 eV off for electrons and 0.53 for holes (root mean square), with the largest misses on wide gaps. Their differences between two substrates under one metal beat predicting none, though for electrons only narrowly without the gaps of over 5 eV, but those between two metals on one substrate didn't: they were 0.44 eV off against 0.38, though 70% of those measured at 0.2 eV or more had the right sign. The works were compared with those of 62 pairs, mostly from liquid drops on ceramics or glass and then raised by 28% (the median by which the solid metals' calculated surface energies exceed their liquids' measured surface tensions), and were 0.76 J/m² too high on average, most of all on nitrides, SiC and diamond, and their differences were worse than predicting none (1.04 against 0.54 J/m²). The dipole is unchecked. Where two metals' barriers were calculated to differ by 0.65 eV or more, the measured difference was typically a third of that, so a ranking of metals is the calculation's, and may not hold in real contacts. The 25 electron barriers that were calculated at 0.6 eV or less, with 1.5 eV or more for holes, were 0.5 eV too low on average. About a fifth of the library was added after this comparison: most of its magnets, ordered alloys and semimetals, every crystal of over 24 atoms, and those with Pr, Nd or a noble gas. Eleven electron barriers with those metals, seven of them Cr's, were then 0.77 eV off, or 0.43 without Cr on BN, which was 2.2 eV too low. Three more were stopped unfinished.", "properties": {"electron barrier": {"bar": "missed, with an error in a change of substrate of 0.63 eV, against a bar of 0.40 and 1.31 for predicting no change", "least_change_taken_as_resolved": "0.65 eV"}, "hole barrier": {"bar": "missed, with an error in a change of substrate of 0.80 eV, against a bar of 0.40 and 1.71 for predicting no change", "least_change_taken_as_resolved": "0.8 eV"}}, "failed": {"a barrier's change between two metals on one substrate": "an error of 0.44 eV, against a bar of 0.40 and 0.38 for predicting no change", "work of separation": "an error in a change of 1.04 J/m², against a bar of 0.45 and 0.54 for predicting no change"}}, "known_limit": "Against measurements of liquid metals on crystals with a gap, this method's works of separation did worse than predicting no change. They are those of ideal, clean faces, and can be many times the measured ones, above all on diamond, SiC and nitrides. Our DFT code often warns that a k-mesh, which is shifted off Γ, lacks the crystal's symmetry. For 107 bulk crystals with that warning, the HSE06 gaps were within 0.1 eV of VASP's. Its effect on the slabs is untested.", "warnings": ["Nothing tests how far the two crystals would react in time, or whether this interface could be grown. Other faces, endings or oxygen contents can give very different values."], "substrate": {"formula": "CaF2", "space_group": "Fm-3m", "lattice_lengths_A": [5.427, 5.427, 5.427], "face": "(111)", "cells_in_the_ending": 1, "outer_planes_before_relaxing": "F, Ca at 0.8 Å, F at 1.6 Å", "on_the_relaxed_bare_face": "each element's outermost atom lies at a depth of 0.0 Å for F and 0.8 Å for Ca", "hse06_gap_eV": 9.49, "r2scan_rvv10_gap_without_spin_orbit_coupling_eV": 7.94, "spin_orbit_coupling_included": false, "bare_ionisation_energy_eV": 9.65, "bare_electron_affinity_eV": 0.16}, "film": {"formula": "Sn", "space_group": "I4_1/amd", "lattice_lengths_A": [5.836, 5.836, 3.185], "face": "(100)", "cells_in_the_ending": 1, "outer_planes_before_relaxing": "Sn₂, Sn₂ at 2.9 Å", "note": "The lattice lengths are the unstrained crystal's, and the bare levels the strained film's.", "bare_work_function_eV": 4.26}, "fit": "2 cells of Sn(100) on 3 of CaF₂(111), with [01-1] along [1-21], in 38.3 Å² and 70 atoms; the film is strained by +4.3% and −1.4% in the plane and −0.9% along its normal", "values": {"electron_barrier_eV": 3.73, "hole_barrier_eV": 5.77, "work_of_separation_J_per_m2": 0.29, "shortest_distance_across_A": 2.94, "interface_dipole_eV": 0.37}, "standard_errors": {}, "definitions": {"electron_barrier_eV": "The substrate's conduction edge less the Fermi level.", "hole_barrier_eV": "The Fermi level less the substrate's valence edge.", "work_of_separation_J_per_m2": "The energy to part the interface into two relaxed slabs, with the film still strained.", "shortest_distance_across_A": "The shortest distance between an atom of the substrate and one of the film.", "interface_dipole_eV": "How far joining raises the film's levels against the substrate's, from where a common vacuum level puts them."}, "search": ["the learned potential PET-MAD, with D3's dispersion, relaxed 32 placings, and has a work of separation of 0.38 J/m² for this one", "CaF₂ ends, before relaxing and in one cell of its face, in F, Ca at 0.8 Å, F at 1.6 Å", "Sn ends, before relaxing and in one cell of its face, in Sn₂, Sn₂ at 2.9 Å"], "other_endings": [], "bonding": "shortest distance across 2.94 Å (Sn–F, the film's atom first); contacts within 1.17 times their covalent radii and 0.7 Å of both atoms' shortest: none", "structure": {"cell_A": [[0.0, 6.647, 0.0], [-5.756, -3.323, 0.0], [0.0, 0.0, 43.2]], "symbols": "F Ca F F Ca F F Ca F F Ca F F Ca F F Ca F F Ca F F Ca F F Ca F F Ca F F Ca F F Ca F F Ca F F Ca F F Ca F F Ca F F Ca F F Ca F Sn Sn Sn Sn Sn Sn Sn Sn Sn Sn Sn Sn Sn Sn Sn Sn", "substrate_atoms": 54, "positions_from_the_learned_potential_A": [[-3.83, 0.0, 7.24], [-1.92, 1.11, 8.05], [-3.83, 2.22, 8.84], [-1.92, 1.11, 10.38], [-3.84, 2.21, 11.16], [-3.84, -0.0, 11.95], [-3.84, 2.22, 13.52], [-3.84, 0.0, 14.31], [-1.92, 1.11, 15.09], [-3.84, 0.0, 16.66], [-1.92, 1.11, 17.44], [-3.84, 2.22, 18.22], [-1.92, 1.11, 19.82], [-3.84, 2.22, 20.55], [-3.82, -0.01, 21.4], [-3.88, 2.2, 22.95], [-3.81, -0.02, 23.68], [-1.93, 1.1, 24.5], [-5.75, 3.33, 7.24], [-3.84, 4.43, 8.05], [-5.75, -1.11, 8.84], [-3.84, 4.43, 10.38], [-0.0, 2.21, 11.16], [-5.76, 3.32, 11.95], [-5.76, -1.11, 13.52], [0.0, 0.0, 14.31], [-3.84, 4.43, 15.09], [0.0, 0.0, 16.66], [-3.84, 4.43, 17.44], [-5.76, -1.11, 18.22], [-3.84, -2.21, 19.82], [-0.0, 2.22, 20.55], [-0.0, 0.03, 21.4], [-0.01, 2.27, 22.96], [-0.01, 0.04, 23.68], [-3.85, -2.21, 24.5], [-1.91, 3.33, 7.24], [-5.75, 1.11, 8.05], [-1.91, 5.54, 8.84], [-5.76, 1.11, 10.38], [-1.92, -1.11, 11.16], [-1.92, 3.32, 11.95], [-1.92, 5.54, 13.52], [-1.92, 3.32, 14.31], [-5.76, 1.11, 15.09], [-1.92, 3.32, 16.66], [-5.76, 1.11, 17.44], [-1.92, 5.54, 18.22], [-0.0, 4.43, 19.83], [-1.92, -1.11, 20.55], [-1.94, 3.31, 21.39], [-1.88, 5.51, 22.95], [-1.95, 3.31, 23.68], [-5.73, 1.13, 24.71], [-2.5, -0.3, 35.96], [-1.98, 3.32, 35.96], [-2.6, 2.95, 33.08], [-1.86, 0.06, 33.08], [-2.58, -0.31, 30.2], [-1.79, 3.43, 30.25], [-2.54, 2.99, 27.49], [-2.12, 0.06, 27.29], [-5.38, -1.97, 35.96], [-4.86, 1.65, 35.96], [-5.48, 1.29, 33.08], [-4.74, -1.6, 33.08], [-5.43, -2.04, 30.2], [-4.85, 1.65, 30.19], [-5.64, 1.19, 27.15], [-4.87, -1.84, 27.29]], "relaxed_positions_A": [[-3.83, 0.0, 7.24], [-1.92, 1.11, 8.05], [-3.83, 2.22, 8.84], [-1.92, 1.11, 10.38], [-3.84, 2.21, 11.16], [-3.84, -0.0, 11.95], [-3.84, 2.22, 13.52], [-3.84, 0.0, 14.31], [-1.92, 1.11, 15.09], [-3.84, 0.0, 16.66], [-1.92, 1.11, 17.44], [-3.84, 2.22, 18.22], [-1.91, 1.11, 19.78], [-3.83, 2.22, 20.57], [-3.82, -0.0, 21.35], [-3.84, 2.21, 22.89], [-3.82, 0.0, 23.69], [-1.91, 1.12, 24.43], [-5.75, 3.33, 7.24], [-3.84, 4.43, 8.05], [-5.75, -1.11, 8.84], [-3.84, 4.43, 10.38], [-0.0, 2.21, 11.16], [-5.76, 3.32, 11.95], [-5.76, -1.11, 13.52], [0.0, 0.0, 14.31], [-3.84, 4.43, 15.09], [0.0, 0.0, 16.66], [-3.84, 4.43, 17.44], [-5.76, -1.11, 18.22], [-3.83, -2.21, 19.78], [0.0, 2.22, 20.57], [0.01, 0.01, 21.35], [0.01, 2.24, 22.9], [0.01, 0.02, 23.68], [-3.82, -2.21, 24.42], [-1.91, 3.33, 7.24], [-5.75, 1.11, 8.05], [-1.91, 5.54, 8.84], [-5.76, 1.11, 10.38], [-1.92, -1.11, 11.16], [-1.92, 3.32, 11.95], [-1.92, 5.54, 13.52], [-1.92, 3.32, 14.31], [-5.76, 1.11, 15.09], [-1.92, 3.32, 16.66], [-5.76, 1.11, 17.44], [-1.92, 5.54, 18.22], [0.0, 4.43, 19.79], [-1.91, -1.11, 20.57], [-1.92, 3.32, 21.35], [-1.89, 5.53, 22.9], [-1.92, 3.32, 23.69], [-5.74, 1.12, 24.54], [-2.55, -0.33, 36.12], [-2.04, 3.29, 36.12], [-2.65, 2.93, 33.24], [-1.91, 0.03, 33.24], [-2.6, -0.27, 30.3], [-1.87, 3.36, 30.35], [-2.63, 2.95, 27.55], [-2.21, -0.03, 27.37], [-5.43, -1.99, 36.12], [-4.91, 1.63, 36.12], [-5.53, 1.26, 33.24], [-4.79, -1.63, 33.24], [-5.36, -2.02, 30.27], [-4.96, 1.63, 30.37], [-5.72, 1.15, 27.48], [-5.03, -1.88, 27.35]], "largest_force_eV_per_A": 0.068}, "run_times": ["structure search with the learned potential PET-MAD and D3 (70 atoms): 130 s on 16 vCPUs (AMD EPYC).", "r²SCAN+rVV10 potentials and edges of a bulk crystal in our DFT code (3 atoms): 9 s on 16 vCPUs (Intel Xeon).", "HSE06 band edges of a bulk crystal in our DFT code (3 atoms): 5 s on 16 vCPUs (Intel Xeon).", "r²SCAN+rVV10 relaxation of a slab in our DFT code, 3 runs (16 to 70 atoms): 20 to 187 s each on 16 vCPUs (AMD EPYC).", "r²SCAN+rVV10 single point of a slab in our DFT code, 3 runs (16 to 70 atoms): 20 to 305 s each on 16 vCPUs (AMD EPYC, Intel Xeon)."]}